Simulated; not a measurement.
{"material": "Pmn2₁ WTe₂(001) on F-43m GaN(110)", "family": "metals on semiconductors and insulators", "design": {"substrate": "GaN F-43m", "film": "WTe2", "fit": 1}, "method": "One abrupt interface between two stoichiometric slabs in vacuum, at 0 K, with the film strained to the substrate. Indices are on the axes of each space group's standard setting. Each crystal was relaxed beforehand in r²SCAN+rVV10 in VASP. The learned potential PET-MAD ranked its faces and endings, and with D3 chose the arrangement, and but for magnetic metals and some other magnets set the film's thinning and inner displacements and each slab's far face, which DFT holds as they are. r²SCAN+rVV10 in our DFT code (PAW, 480 eV, dipole correction) relaxed up to 6 Å on each side of the interface, and the same atoms of each slab alone, for up to three pairs of endings. The values are those of the pair with the highest work of separation less the cost of its two cuts, which is the potential's less what the bare slabs gain in DFT. Band edges are those of the unstrained bulk crystals in HSE06, plus any spin–orbit shift from r²SCAN in VASP, lined up by the atoms' potentials in each slab's middle, and followed to the interface along any field there.", "check_against_measurements": {"summary": "The barriers were compared with published measurements on 249 pairs, whatever face was measured and with a pair's two barriers related by its measured gap, and were 0.45 eV off for electrons and 0.53 for holes (root mean square), with the largest misses on wide gaps. Their differences between two substrates under one metal beat predicting none, though for electrons only narrowly without the gaps of over 5 eV, but those between two metals on one substrate didn't: they were 0.44 eV off against 0.38, though 70% of those measured at 0.2 eV or more had the right sign. The works were compared with those of 62 pairs, mostly from liquid drops on ceramics or glass and then raised by 28% (the median by which the solid metals' calculated surface energies exceed their liquids' measured surface tensions), and were 0.76 J/m² too high on average, most of all on nitrides, SiC and diamond, and their differences were worse than predicting none (1.04 against 0.54 J/m²). The dipole is unchecked. Where two metals' barriers were calculated to differ by 0.65 eV or more, the measured difference was typically a third of that, so a ranking of metals is the calculation's, and may not hold in real contacts. The 25 electron barriers that were calculated at 0.6 eV or less, with 1.5 eV or more for holes, were 0.5 eV too low on average. About a fifth of the library was added after this comparison: most of its magnets, ordered alloys and semimetals, every crystal of over 24 atoms, and those with Pr, Nd or a noble gas. Eleven electron barriers with those metals, seven of them Cr's, were then 0.77 eV off, or 0.43 without Cr on BN, which was 2.2 eV too low. Three more were stopped unfinished.", "properties": {"electron barrier": {"bar": "missed, with an error in a change of substrate of 0.63 eV, against a bar of 0.40 and 1.31 for predicting no change", "least_change_taken_as_resolved": "0.65 eV"}, "hole barrier": {"bar": "missed, with an error in a change of substrate of 0.80 eV, against a bar of 0.40 and 1.71 for predicting no change", "least_change_taken_as_resolved": "0.8 eV"}}, "failed": {"a barrier's change between two metals on one substrate": "an error of 0.44 eV, against a bar of 0.40 and 0.38 for predicting no change", "work of separation": "an error in a change of 1.04 J/m², against a bar of 0.45 and 0.54 for predicting no change"}}, "known_limit": "Against measurements of liquid metals on crystals with a gap, this method's works of separation did worse than predicting no change. They are those of ideal, clean faces, and can be many times the measured ones, above all on diamond, SiC and nitrides. Our DFT code often warns that a k-mesh, which is shifted off Γ, lacks the crystal's symmetry. For 107 bulk crystals with that warning, the HSE06 gaps were within 0.1 eV of VASP's. Its effect on the slabs is untested.", "warnings": ["Nothing tests how far the two crystals would react in time, or whether this interface could be grown. Other faces, endings or oxygen contents can give very different values."], "caution": "Some of these results are doubtful; see the notes after them.", "substrate": {"formula": "GaN", "space_group": "F-43m", "lattice_lengths_A": [4.497, 4.497, 4.497], "face": "(110)", "cells_in_the_ending": 1, "outer_planes_before_relaxing": "GaN, GaN at 1.6 Å", "on_the_relaxed_bare_face": "each element's outermost atom lies at a depth of 0.0 Å for N and 0.2 Å for Ga", "hse06_gap_eV": 3.0, "r2scan_rvv10_gap_without_spin_orbit_coupling_eV": 2.14, "spin_orbit_coupling_included": true, "bare_ionisation_energy_eV": 6.66, "bare_electron_affinity_eV": 3.66}, "film": {"formula": "WTe2", "space_group": "Pmn2_1", "lattice_lengths_A": [3.497, 6.279, 14.387], "face": "(001)", "cells_in_the_ending": 1, "outer_planes_before_relaxing": "Te, Te at 0.6 Å, W₂ at 2.1 Å", "on_the_relaxed_bare_face": "each element's outermost atom lies at a depth of 0.0 Å for Te and 2.0 Å for W", "note": "The lattice lengths are the unstrained crystal's, and the bare levels the strained film's.", "bare_work_function_eV": 4.43}, "fit": "4 cells of WTe₂(001) on 6 of GaN(110), with [010] along [1-10], in 85.8 Å² and 192 atoms; the film is strained by +1.3% and −3.5% in the plane and +2.2% along its normal", "values": {"electron_barrier_eV": 1.35, "hole_barrier_eV": 1.65, "work_of_separation_J_per_m2": 0.43, "shortest_distance_across_A": 2.99, "interface_dipole_eV": -0.59}, "standard_errors": {}, "definitions": {"electron_barrier_eV": "The substrate's conduction edge less the Fermi level.", "hole_barrier_eV": "The Fermi level less the substrate's valence edge.", "work_of_separation_J_per_m2": "The energy to part the interface into two relaxed slabs, with the film still strained.", "shortest_distance_across_A": "The shortest distance between an atom of the substrate and one of the film.", "interface_dipole_eV": "How far joining raises the film's levels against the substrate's, from where a common vacuum level puts them."}, "search": ["the learned potential PET-MAD, with D3's dispersion, relaxed 32 placings, and has a work of separation of 0.52 J/m² for this one", "GaN ends, before relaxing and in one cell of its face, in GaN, GaN at 1.6 Å", "WTe₂ ends, before relaxing and in one cell of its face, in Te, Te at 0.6 Å, W₂ at 2.1 Å"], "other_endings": [], "bonding": "shortest distance across 2.99 Å (Te–Ga, the film's atom first); contacts within 1.17 times their covalent radii and 0.7 Å of both atoms' shortest: Te–Ga 1.2 per nm² at 2.99 Å", "structure": {"cell_A": [[6.359, 0.0, 0.0], [0.0, 13.49, 0.0], [0.0, 0.0, 44.8]], "symbols": "Ga N Ga N Ga N Ga N Ga N Ga N Ga N Ga N Ga N Ga N Ga N Ga N Ga N Ga N Ga N Ga N Ga N Ga N Ga N Ga N Ga N Ga N Ga N Ga N Ga N Ga N Ga N Ga N Ga N Ga N Ga N Ga N Ga N Ga N Ga N Ga N Ga N Ga N Ga N Ga N Ga N Ga N Ga N Ga N Ga N Ga N Ga N Ga N Ga N Ga N Ga N Ga N Ga N Ga N Ga N Ga N Ga N Ga N Ga N Ga N Ga N Ga N Ga N Ga N Ga N Ga N Ga N Ga N Ga N Ga N Ga N Ga N Te Te W W Te Te Te Te W W Te Te Te Te W W Te Te Te Te W W Te Te Te Te W W Te Te Te Te W W Te Te Te Te W W Te Te Te Te W W Te Te", "substrate_atoms": 144, "positions_from_the_learned_potential_A": [[1.59, 2.47, 6.82], [3.18, 3.36, 6.59], [0.0, 0.02, 8.15], [1.59, 1.12, 8.19], [1.59, 2.26, 9.8], [0.0, 3.38, 9.77], [0.0, 0.0, 11.37], [1.59, 1.12, 11.37], [1.59, 2.25, 12.96], [0.0, 3.37, 12.96], [3.18, 0.0, 14.54], [1.59, 1.12, 14.54], [1.59, 2.25, 16.13], [3.18, 3.37, 16.13], [0.0, 0.0, 17.72], [1.59, 1.12, 17.72], [1.59, 2.25, 19.31], [6.36, 3.37, 19.31], [6.36, 13.49, 20.89], [1.59, 1.13, 20.9], [1.58, 2.27, 22.51], [6.35, 3.37, 22.49], [6.35, 0.19, 23.92], [1.58, 1.12, 24.05], [1.59, 6.96, 6.82], [3.18, 7.86, 6.59], [0.0, 4.51, 8.15], [1.59, 5.61, 8.19], [1.59, 6.75, 9.8], [0.0, 7.88, 9.77], [0.0, 4.5, 11.37], [1.59, 5.62, 11.37], [1.59, 6.74, 12.96], [0.0, 7.87, 12.96], [3.18, 4.5, 14.54], [1.59, 5.62, 14.54], [1.59, 6.74, 16.13], [3.18, 7.87, 16.13], [0.0, 4.5, 17.72], [1.59, 5.62, 17.72], [1.59, 6.75, 19.31], [6.36, 7.87, 19.31], [6.36, 4.5, 20.87], [1.59, 5.63, 20.9], [1.58, 6.76, 22.51], [6.36, 7.86, 22.51], [6.36, 4.72, 23.87], [1.59, 5.62, 24.06], [1.59, 11.46, 6.82], [3.18, 12.35, 6.59], [0.0, 9.01, 8.15], [1.59, 10.11, 8.19], [1.59, 11.25, 9.8], [0.0, 12.38, 9.77], [0.0, 8.99, 11.37], [1.59, 10.12, 11.37], [1.59, 11.24, 12.96], [0.0, 12.37, 12.96], [3.18, 8.99, 14.54], [1.59, 10.12, 14.54], [1.59, 11.24, 16.13], [3.18, 12.37, 16.13], [0.0, 8.99, 17.72], [1.59, 10.12, 17.72], [1.59, 11.24, 19.31], [6.36, 12.36, 19.31], [6.36, 9.0, 20.89], [1.59, 10.12, 20.9], [1.58, 11.24, 22.52], [6.36, 12.35, 22.51], [6.35, 9.17, 23.95], [1.6, 10.07, 24.06], [4.77, 2.47, 6.82], [0.0, 3.36, 6.59], [3.18, 0.02, 8.15], [4.77, 1.12, 8.19], [4.77, 2.26, 9.8], [3.18, 3.38, 9.77], [3.18, 0.0, 11.37], [4.77, 1.12, 11.37], [4.77, 2.25, 12.96], [3.18, 3.37, 12.96], [6.36, 0.0, 14.54], [4.77, 1.12, 14.54], [4.77, 2.25, 16.13], [6.36, 3.37, 16.13], [3.18, 0.0, 17.72], [4.77, 1.12, 17.72], [4.77, 2.24, 19.31], [3.18, 3.37, 19.31], [3.18, 0.0, 20.87], [4.77, 1.13, 20.9], [4.77, 2.26, 22.52], [3.18, 3.36, 22.48], [3.17, 0.2, 23.83], [4.76, 1.11, 24.06], [4.77, 6.96, 6.82], [0.0, 7.86, 6.59], [3.18, 4.51, 8.15], [4.77, 5.61, 8.19], [4.77, 6.75, 9.8], [3.18, 7.88, 9.77], [3.18, 4.5, 11.37], [4.77, 5.62, 11.37], [4.77, 6.74, 12.96], [3.18, 7.87, 12.96], [6.36, 4.5, 14.54], [4.77, 5.62, 14.54], [4.77, 6.74, 16.13], [6.36, 7.87, 16.13], [3.18, 4.5, 17.72], [4.77, 5.62, 17.72], [4.77, 6.75, 19.31], [3.18, 7.87, 19.3], [3.18, 4.5, 20.87], [4.77, 5.63, 20.89], [4.77, 6.76, 22.5], [3.18, 7.85, 22.46], [3.18, 4.68, 23.88], [4.76, 5.62, 24.04], [4.77, 11.46, 6.82], [0.0, 12.35, 6.59], [3.18, 9.01, 8.15], [4.77, 10.11, 8.19], [4.77, 11.25, 9.8], [3.18, 12.38, 9.77], [3.18, 8.99, 11.37], [4.77, 10.12, 11.37], [4.77, 11.24, 12.96], [3.18, 12.37, 12.96], [6.36, 8.99, 14.54], [4.77, 10.12, 14.54], [4.77, 11.24, 16.13], [6.36, 12.37, 16.13], [3.18, 8.99, 17.72], [4.77, 10.12, 17.72], [4.77, 11.24, 19.31], [3.18, 12.36, 19.3], [3.18, 9.0, 20.87], [4.77, 10.12, 20.9], [4.77, 11.24, 22.52], [3.17, 12.34, 22.48], [3.18, 9.15, 23.87], [4.76, 10.09, 24.07], [0.61, 4.13, 38.21], [3.78, 2.44, 37.61], [1.29, 2.44, 36.22], [5.38, 4.13, 36.02], [2.88, 4.12, 34.63], [6.05, 2.44, 34.02], [2.15, 2.45, 30.95], [5.34, 4.15, 30.33], [1.46, 4.12, 28.94], [3.79, 2.41, 28.8], [6.25, 2.42, 27.37], [3.1, 4.07, 26.81], [0.61, 7.5, 38.21], [3.78, 5.82, 37.61], [1.29, 5.81, 36.22], [5.38, 7.5, 36.02], [2.88, 7.49, 34.63], [6.05, 5.81, 34.02], [2.17, 5.83, 30.89], [5.36, 7.5, 30.28], [1.47, 7.49, 28.86], [3.78, 5.84, 28.71], [6.26, 5.78, 27.31], [3.08, 7.49, 26.69], [0.61, 10.87, 38.21], [3.78, 9.19, 37.61], [1.29, 9.18, 36.22], [5.38, 10.87, 36.02], [2.88, 10.86, 34.63], [6.05, 9.18, 34.02], [2.16, 9.16, 30.87], [5.36, 10.83, 30.31], [1.48, 10.87, 28.9], [3.77, 9.17, 28.69], [6.26, 9.16, 27.27], [3.1, 10.91, 26.77], [0.61, 0.75, 38.21], [3.78, 12.56, 37.61], [1.29, 12.56, 36.22], [5.38, 0.75, 36.02], [2.88, 0.75, 34.63], [6.05, 12.56, 34.02], [2.14, 12.52, 30.95], [5.34, 0.74, 30.38], [1.46, 0.74, 28.98], [3.78, 12.53, 28.8], [6.25, 12.57, 27.33], [3.08, 0.73, 26.86]], "relaxed_positions_A": [[1.59, 2.47, 6.82], [3.18, 3.36, 6.59], [0.0, 0.02, 8.15], [1.59, 1.12, 8.19], [1.59, 2.26, 9.8], [0.0, 3.38, 9.77], [0.0, 0.0, 11.37], [1.59, 1.12, 11.37], [1.59, 2.25, 12.96], [0.0, 3.37, 12.96], [3.18, 0.0, 14.54], [1.59, 1.12, 14.54], [1.59, 2.25, 16.13], [3.18, 3.37, 16.13], [0.0, 0.0, 17.72], [1.59, 1.12, 17.72], [1.59, 2.24, 19.31], [6.36, 3.37, 19.31], [6.36, 13.49, 20.9], [1.59, 1.13, 20.9], [1.58, 2.26, 22.52], [6.36, 3.38, 22.5], [6.36, 0.19, 23.92], [1.59, 1.12, 24.07], [1.59, 6.96, 6.82], [3.18, 7.86, 6.59], [0.0, 4.51, 8.15], [1.59, 5.61, 8.19], [1.59, 6.75, 9.8], [0.0, 7.88, 9.77], [0.0, 4.5, 11.37], [1.59, 5.62, 11.37], [1.59, 6.74, 12.96], [0.0, 7.87, 12.96], [3.18, 4.5, 14.54], [1.59, 5.62, 14.54], [1.59, 6.74, 16.13], [3.18, 7.87, 16.13], [0.0, 4.5, 17.72], [1.59, 5.62, 17.72], [1.59, 6.74, 19.31], [6.36, 7.87, 19.32], [6.36, 4.5, 20.88], [1.59, 5.62, 20.9], [1.59, 6.75, 22.52], [6.36, 7.86, 22.51], [6.36, 4.72, 23.89], [1.6, 5.62, 24.08], [1.59, 11.46, 6.82], [3.18, 12.35, 6.59], [0.0, 9.01, 8.15], [1.59, 10.11, 8.19], [1.59, 11.25, 9.8], [0.0, 12.38, 9.77], [0.0, 8.99, 11.37], [1.59, 10.12, 11.37], [1.59, 11.24, 12.96], [0.0, 12.37, 12.96], [3.18, 8.99, 14.54], [1.59, 10.12, 14.54], [1.59, 11.24, 16.13], [3.18, 12.37, 16.13], [0.0, 8.99, 17.72], [1.59, 10.12, 17.72], [1.59, 11.24, 19.32], [6.36, 12.36, 19.31], [6.36, 9.0, 20.9], [1.59, 10.12, 20.9], [1.59, 11.24, 22.53], [6.36, 12.35, 22.51], [6.36, 9.18, 23.95], [1.6, 10.09, 24.08], [4.77, 2.47, 6.82], [0.0, 3.36, 6.59], [3.18, 0.02, 8.15], [4.77, 1.12, 8.19], [4.77, 2.26, 9.8], [3.18, 3.38, 9.77], [3.18, 0.0, 11.37], [4.77, 1.12, 11.37], [4.77, 2.25, 12.96], [3.18, 3.37, 12.96], [6.36, 0.0, 14.54], [4.77, 1.12, 14.54], [4.77, 2.25, 16.13], [6.36, 3.37, 16.13], [3.18, 0.0, 17.72], [4.77, 1.12, 17.72], [4.77, 2.24, 19.32], [3.18, 3.37, 19.31], [3.18, 0.0, 20.88], [4.77, 1.13, 20.9], [4.78, 2.26, 22.52], [3.18, 3.36, 22.49], [3.18, 0.2, 23.84], [4.77, 1.12, 24.08], [4.77, 6.96, 6.82], [0.0, 7.86, 6.59], [3.18, 4.51, 8.15], [4.77, 5.61, 8.19], [4.77, 6.75, 9.8], [3.18, 7.88, 9.77], [3.18, 4.5, 11.37], [4.77, 5.62, 11.37], [4.77, 6.74, 12.96], [3.18, 7.87, 12.96], [6.36, 4.5, 14.54], [4.77, 5.62, 14.54], [4.77, 6.74, 16.13], [6.36, 7.87, 16.13], [3.18, 4.5, 17.72], [4.77, 5.62, 17.72], [4.77, 6.74, 19.31], [3.18, 7.87, 19.31], [3.18, 4.5, 20.88], [4.77, 5.62, 20.9], [4.78, 6.75, 22.52], [3.18, 7.84, 22.47], [3.18, 4.68, 23.89], [4.77, 5.62, 24.08], [4.77, 11.46, 6.82], [0.0, 12.35, 6.59], [3.18, 9.01, 8.15], [4.77, 10.11, 8.19], [4.77, 11.25, 9.8], [3.18, 12.38, 9.77], [3.18, 8.99, 11.37], [4.77, 10.12, 11.37], [4.77, 11.24, 12.96], [3.18, 12.37, 12.96], [6.36, 8.99, 14.54], [4.77, 10.12, 14.54], [4.77, 11.24, 16.13], [6.36, 12.37, 16.13], [3.18, 8.99, 17.72], [4.77, 10.12, 17.72], [4.77, 11.24, 19.32], [3.18, 12.36, 19.31], [3.18, 9.0, 20.88], [4.77, 10.12, 20.9], [4.77, 11.24, 22.53], [3.18, 12.34, 22.48], [3.18, 9.15, 23.87], [4.76, 10.09, 24.09], [0.17, 4.12, 38.25], [3.34, 2.43, 37.65], [0.85, 2.43, 36.26], [4.93, 4.12, 36.06], [2.44, 4.11, 34.67], [5.61, 2.43, 34.06], [2.13, 2.44, 31.0], [5.37, 4.15, 30.35], [1.5, 4.11, 28.96], [3.78, 2.41, 28.83], [6.24, 2.42, 27.4], [3.13, 4.06, 26.81], [0.17, 7.49, 38.25], [3.34, 5.81, 37.65], [0.85, 5.8, 36.26], [4.93, 7.49, 36.06], [2.44, 7.48, 34.67], [5.61, 5.8, 34.06], [2.16, 5.83, 30.91], [5.39, 7.5, 30.29], [1.5, 7.5, 28.89], [3.77, 5.82, 28.72], [6.26, 5.78, 27.35], [3.14, 7.5, 26.7], [0.17, 10.86, 38.25], [3.34, 9.18, 37.65], [0.85, 9.18, 36.26], [4.93, 10.86, 36.06], [2.44, 10.86, 34.67], [5.61, 9.17, 34.06], [2.15, 9.16, 30.92], [5.38, 10.82, 30.35], [1.49, 10.87, 28.94], [3.76, 9.18, 28.72], [6.25, 9.18, 27.32], [3.13, 10.93, 26.78], [0.17, 0.74, 38.25], [3.34, 12.55, 37.65], [0.85, 12.55, 36.26], [4.93, 0.74, 36.06], [2.44, 0.74, 34.67], [5.61, 12.55, 34.06], [2.12, 12.52, 31.0], [5.37, 0.73, 30.41], [1.49, 0.73, 29.02], [3.77, 12.53, 28.84], [6.24, 12.57, 27.38], [3.12, 0.72, 26.88]], "largest_force_eV_per_A": 0.03}, "notes_on_the_results": {"warnings": ["WTe₂ has few states at its Fermi level, which its faces, strain or doping can therefore move, and it's calculated without spin–orbit coupling."]}, "run_times": ["structure search with the learned potential PET-MAD and D3 (192 atoms): 482 s on 16 vCPUs (AMD EPYC).", "r²SCAN+rVV10 potentials and edges of a bulk crystal in our DFT code (2 atoms): 6 s on 16 vCPUs (AMD EPYC).", "HSE06 band edges of a bulk crystal in our DFT code (2 atoms): 4 s on 16 vCPUs (AMD EPYC).", "r²SCAN+rVV10 relaxation of a slab in our DFT code, 3 runs (48 to 192 atoms): 97 to 1,785 s each on 16 vCPUs (Intel Xeon).", "r²SCAN+rVV10 single point of a slab in our DFT code, 2 runs (144 to 192 atoms): 254 to 435 s each on 60 vCPUs (AMD EPYC, Intel Xeon).", "r²SCAN+rVV10 single point of a slab in our DFT code (48 atoms): 79 s on 16 vCPUs (Intel Xeon)."]}